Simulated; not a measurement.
{"series": "Core-level shifts of the host's atoms around a guest on a site of Zr next to Ta on a site of Zr in monoclinic ZrO₂", "what_changes": "the guest and the charge, and with them at times the shape or the kind of site", "about": "These values are gathered from the members' own records, and the series may have further members that aren't given here. A pair of members is compared in the methods that have both. The methods disagree on it if two put it in opposite orders, each by more than any stated margin, and it's otherwise too close to tell if one is within that margin. Signs are counted likewise. A percentage is null where the mean size is within the margin. Agreement between methods doesn't show that they're right.", "quantities": [{"quantity": "the O 1s shift of any O that is bonded to H, or else of the defect's own O, or else of the one whose bonds it changes most, or if our count of bonds finds none, of the one within 5.5 Å that has the largest initial-state shift, against its own site in the perfect crystal (or, if it's on none, the mean of the sites), in eV", "methods_and_checks": ["Each is a ΔSCF shift in VASP, with a whole core hole, on r²SCAN's structure in a cell of 144 sites, and is positive for a higher binding energy. A small v is a vacancy. This method missed its lab check: r²SCAN's shifts of hosts' atoms were a mean 56% off those measured for the same bonds at surfaces, at interfaces and in films, mostly too large at charged defects and too small at neutral ones, and its shifts of guests were 89% off. That of Si–H in silicon had the wrong sign, and no metal's line was checked."], "members": [{"member": "Al_Zr–Ta_Zr(0)", "note": "The O is on or near a site of its own, 2.0 Å from the nearest part of the defect, and has 1 Al at 2.02 Å, 1 Ta at 2.05 Å and 1 Zr at 2.15 Å. Another O's initial-state shift in r²SCAN is the other way, -0.33 eV against this one's +0.08.", "r²SCAN": 0.07, "HSE06": 0.06, "PBEsol": 0.06}, {"member": "Ca_Zr–Ta_Zr(-1)", "note": "The O is on or near a site of its own, 1.9 Å from the nearest part of the defect, and has 1 Ta at 1.86 Å, 1 Zr at 2.16 Å and 1 Ca at 2.26 Å. Another O's initial-state shift in r²SCAN is the other way, -0.74 eV against this one's +0.10.", "r²SCAN": 0.09, "HSE06": 0.08, "PBEsol": 0.06}, {"member": "Ga_Zr–Ta_Zr(0)", "note": "The O is on or near a site of its own, 2.0 Å from the nearest part of the defect, and has 1 Ga at 2.02 Å, 1 Ta at 2.05 Å and 1 Zr at 2.13 Å. Another O's initial-state shift in r²SCAN is the other way, -0.20 eV against this one's +0.22.", "r²SCAN": 0.12, "HSE06": 0.12, "PBEsol": 0.11}, {"member": "Ge_Zr–Ta_Zr(+1)", "note": "The O is on or near a site of its own, 1.9 Å from the nearest part of the defect, and has 1 Ge at 1.93 Å, 1 Ta at 2.11 Å and 1 Zr at 2.22 Å.", "r²SCAN": 0.58, "HSE06": 0.6, "PBEsol": 0.54}, {"member": "Ge_Zr–Ta_Zr(-1)", "note": "The O is on or near a site of its own, 2.1 Å from the nearest part of the defect, and has 1 Ta at 2.07 Å and 2 Zr at 2.15 to 2.17 Å.", "r²SCAN": -0.58, "HSE06": -0.62, "PBEsol": -0.53}, {"member": "Hf_Zr–Ta_Zr(+1)", "note": "The O is on or near a site of its own, 2.1 Å from the nearest part of the defect, and has 1 Ta at 2.07 Å, 2 Zr at 2.18 to 2.32 Å and 1 Hf at 2.29 Å.", "r²SCAN": 0.43, "HSE06": 0.44, "PBEsol": 0.41}, {"member": "La_Zr–Ta_Zr(0)", "note": "The O is on or near a site of its own, 1.9 Å from the nearest part of the defect, and has 1 Ta at 1.94 Å, 1 Zr at 2.12 Å and 1 La at 2.45 Å. Another O's initial-state shift in r²SCAN is the other way, -0.36 eV against this one's +0.21.", "r²SCAN": 0.1, "HSE06": 0.09, "PBEsol": 0.09}, {"member": "Mg_Zr–Ta_Zr(-1)", "note": "The O is on or near a site of its own, 2.0 Å from the nearest part of the defect, and has 1 Ta at 1.99 Å, 1 Zr at 2.06 Å and 1 Mg at 2.12 Å. Another O's initial-state shift in r²SCAN is the other way, +0.35 eV against this one's -0.27.", "r²SCAN": -0.26, "HSE06": -0.28, "PBEsol": -0.27}, {"member": "Sc_Zr–Ta_Zr(0)", "note": "The O is on or near a site of its own, 2.0 Å from the nearest part of the defect, and has 1 Ta at 2.04 Å, 2 Zr at 2.16 to 2.27 Å and 1 Sc at 2.39 Å. Another O's initial-state shift in r²SCAN is the other way, -0.25 eV against this one's +0.09.", "r²SCAN": 0.05, "HSE06": 0.05, "PBEsol": 0.04}, {"member": "Si_Zr–Ta_Zr(+1)", "note": "The O is on or near a site of its own, 1.7 Å from the nearest part of the defect, and has 1 Si at 1.69 Å and 3 Zr at 2.41 to 2.84 Å.", "r²SCAN": 0.58, "HSE06": 0.53, "PBEsol": 0.5}, {"member": "Si_Zr–Ta_Zr(-1)", "note": "The O is on or near a site of its own, 2.0 Å from the nearest part of the defect, and has 1 Ta at 2.05 Å and 2 Zr at 2.13 to 2.20 Å.", "r²SCAN": -0.66, "HSE06": -0.72, "PBEsol": -0.6}, {"member": "Sr_Zr–Ta_Zr(-1)", "note": "The O is on or near a site of its own, 2.0 Å from the nearest part of the defect, and has 1 Ta at 1.95 Å, 1 Zr at 2.00 Å and 1 Sr at 2.29 Å. Another O's initial-state shift in r²SCAN is the other way, +0.28 eV against this one's -0.22.", "r²SCAN": -0.17, "HSE06": -0.17, "PBEsol": -0.17}], "agreement": {"margin": 0.1, "all methods": {"on_each_member's_sign": {"agree": 8, "disagree": 0, "too_close_to_tell": 4}, "on_each_pair's_order": {"agree": 52, "disagree": 0, "too_close_to_tell": 14}}, "HSE06 against r²SCAN": {"on_each_member's_sign": {"agree": 8, "disagree": 0, "too_close_to_tell": 4}, "on_each_pair's_order": {"agree": 52, "disagree": 0, "too_close_to_tell": 14}, "mean_difference": -0.0142, "mean_absolute_difference_as_percent_of_the_mean_size": 6.2, "mean_absolute_difference_in_changes_between_members_as_percent_of_their_mean_size": 6.0}, "PBEsol against r²SCAN": {"on_each_member's_sign": {"agree": 8, "disagree": 0, "too_close_to_tell": 4}, "on_each_pair's_order": {"agree": 52, "disagree": 0, "too_close_to_tell": 14}, "mean_difference": -0.00917, "mean_absolute_difference_as_percent_of_the_mean_size": 8.9, "mean_absolute_difference_in_changes_between_members_as_percent_of_their_mean_size": 8.5}}}]}